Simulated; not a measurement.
{"formula": "LaGdZr2O7", "space_group": "Imma", "property": "effective masses", "method": {"name": "r²SCAN without spin–orbit coupling or phonons, as the bare bands' conductivity masses, averaged over each edge's carriers at 300 K", "program": "The DFT code and BoltzTraP2 26.3.1", "known_error": "We have no test on magnets, whose masses depend strongly on the functional."}, "notes": ["A carrier's mass is the harmonic mean over directions.", "The distance to the next band is the least at one k-point, among the states within 0.1 eV of the edge.", "Spin–orbit coupling on its heavy atoms can change the masses markedly.", "The moments are held in their order, which a real crystal may have lost at 300 K. Another order, even of nearly the same energy, can halve or double a heavy mass.", "Coordinates of k are in the reciprocal axes of the conventional cell.", "The remaining notes are on the crystal's structure and ground state.", "The gap in r²SCAN is typically 20 to 30% too narrow, by our tests.", "r²SCAN can choose the wrong magnetic order, or give one to a crystal that really has none."], "values": {"electron_mass_mₑ": 1.0, "electron_masses_by_direction_mₑ": {"along b": 0.94, "along c": 1.0, "along a": 1.1}, "electron_density_of_states_mass_mₑ": 0.93, "effective_density_of_conduction_states_at_300_K_per_cm3": 2.2e+19, "conduction_bottom_at": "Γ", "distance_to_the_next_conduction_band_of_its_spin_eV": 0.33, "hole_mass_mₑ": 2.0, "hole_masses_by_direction_mₑ": {"along b": 1.9, "along c": 2.1, "along a": 2.1}, "hole_density_of_states_mass_mₑ": 4.7, "effective_density_of_valence_states_at_300_K_per_cm3": 2.6e+20, "valence_top_at": "zone-boundary point k = (0, 0, 1)", "distance_to_the_next_valence_band_of_its_spin_eV": 0.0}, "structure": {"cell": {"a": 7.564, "b": 7.556, "c": 10.703}, "sites": [["La", "4a", 0, 0, 0], ["Gd", "4c", 0.25, 0.25, 0.25], ["Zr", "4b", 0, 0, 0.5], ["Zr", "4d", 0.25, 0.25, 0.75], ["O", "4e", 0, 0.25, 0.1337], ["O", "4e", 0, 0.25, 0.4158], ["O", "4e", 0, 0.25, 0.8339], ["O", "16j", 0.2082, 0.0387, 0.6265]], "relaxed_in": "r²SCAN", "starting_structure": "a guess, made by putting other elements into another crystal's structure, and relaxing or resizing it with learned potentials"}, "ground_state": {"method": "r²SCAN", "program": "dft", "energy_above_hull_meV_per_atom": 12, "magnetic_order": "antiferromagnetic"}, "run_times": {"this_property": ["r²SCAN single point with band energies, 6 runs (22 atoms, 5×5×5 k-mesh, spin-polarised): from 28 s (bands at 58 k-points) to 91 s (bands at 320 k-points) on 16 vCPUs (Intel Xeon), summing to 6.3 min.", "BoltzTraP2, band interpolation and Boltzmann transport (22 atoms, 22 bands, 650 irreducible k-points): 48 s on 4 vCPUs (AMD EPYC).", "Together these used 1.7 vCPU-hours."]}}